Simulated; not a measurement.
{"reaction": "Ru(C2H5)Cp(CO)2 + O → Ru(CH3CH)Cp(CO)2 + OH", "what": "Abstraction in the gas: O takes H from C.", "abbreviations": {"Cp": "cyclopentadienyl, C5H5"}, "about": "One reaction of two uncharged molecules in the gas. The first is a precursor for atomic layer or chemical vapour deposition, a fragment of one or the product of its earlier exchanges, and the other a co-reactant, etchant, by-product or radical that it may meet. Such reactions run where doses overlap, and are only analogues of those on a surface. The reaction was listed by rule, so the same pair may react faster in another way, and its molecules may never have been made. Each is taken as a monomer, though some, such as BH3 and many of Al's, dimerise. Formulas show which atoms are joined, and no multiple bonds.", "method": {"program": "PySCF 2.15.1, in Gaussian basis sets with density fitting. Elements beyond Kr have scalar-relativistic core potentials, and lighter ones no relativity.", "search": "The learned potential OrbMol-v2 searched each molecule's shapes, conformers and spins. It sought the path from random guesses with the bonds half made, and by drawing the free molecules together, and followed each saddle down on both sides. Isomers of one complex are taken to interconvert freely.", "structures": "The lowest few forms of each molecule and the lowest path's saddles were relaxed in ωB97X-D3(BJ), in def2-TZVP with def2-SVP on C and H. So were that path's intermediates, and the reactants' complex and the deepest one where the potential binds them by over 34 kJ/mol, in one whole spin. That functional also gave the harmonic vibrations (by finite differences), the dipoles, the Mayer bond orders and the Hirshfeld charges, whose free atoms are spherical, spin-restricted Hartree–Fock ones.", "energies": "Single points on those structures in def2-TZVPD, with no counterpoise correction. ωB97M-V is the main method, and each molecule has the spin that is lowest in it. Open shells are unrestricted, and so is a singlet saddle, pair's complex or molecule with a partly filled d shell, where ωB97X-D3(BJ) finds that lower. Those states were tested for stability only in that functional, from which the others start. The d⁰ molecules of Cr, Ru and Os were tested too, unless a doubt says otherwise, but are taken as open shells only where all four functionals prefer that by 8 kJ/mol or more, since exact exchange favours it. Other singlet molecules are restricted and untested. r²SCAN has no exact exchange, and usually puts barriers too low. Spin–orbit coupling is left out, but for the levels of free O, OH and halogen atoms, which are from separate first-order PBE0 runs in our DFT code.", "thermal_terms": "Ideal gases at 1 bar, of rigid rotors with unscaled harmonic vibrations, each in one conformer. The entropy of modes under about 100 cm⁻¹ is damped by Grimme's formula. All the methods share these terms."}, "known_errors": ["Against measurements on small molecules, ωB97M-V missed three of our five marks. Its reaction enthalpies are off by 7 kJ/mol on average (8%) in 27 cases with no transition metal, which passed, and by 20 (24%) in 14 with one, which missed. Its 16 rates of abstraction are off threefold on average, which passed. Its 12 other rates are off twentyfold, and their changes between like cases by 106%, which missed. The worst are its only two of transition metals: Ti(NMe2)4 with NH3 is ten million times too slow, for no known reason, and Fe(CO)4 with H2, which changes spin, 20,000 times too fast. Its 20 activation energies are off by 7 kJ/mol (42%), which missed. In that order CCSD(T), which lacks that Ti case, is off by 6%, 16%, elevenfold, eightfold and 21%. Four more cases have no calculated rate. Nearly all the rates are of silanes and germanes, and none is of Mo, W, Ru, Rh or Ir, nor of an exchange between centres, a silylation, an addition to an oxo or a transfer of O.", "In 47 random cases with a rate, most of them small, a separate search from other random starts gave one over ten times higher in 1 (2%), by 300,000 times, and over ten times lower in 2.", "DFT refines only the potential's lowest saddle for a stage, unless that fails. "], "molecules": {"Ru(C2H5)Cp(CO)2": {"spin": "singlet", "reacting_bonds": ["C–H 1.10 Å, order 0.95"], "charges_e": ["Ru +0.33", "C -0.20"], "dipole_D": 2.94, "symmetry_number": 1}, "O": {"spin": "triplet", "dipole_D": 0.0, "symmetry_number": 1}, "Ru(CH3CH)Cp(CO)2": {"spin": "doublet", "charges_e": ["Ru +0.33"], "dipole_D": 2.87, "symmetry_number": 1}, "OH": {"spin": "doublet", "reacting_bonds": ["O–H 0.98 Å, order 0.99"], "charges_e": ["O -0.17"], "dipole_D": 1.75, "symmetry_number": 1}}, "reaction_enthalpy_at_298_K_kJ_mol": {"ωB97M-V": -25.7, "PW6B95-D3(BJ)": -26.7, "PBE0-D3(BJ)": -34.5, "r²SCAN-D4": -52.5, "range": "26.8 kJ/mol, 77% of their mean size", "signs": "agree"}, "of_which_zero_point_kJ_mol": -15.7, "reaction_entropy_at_298_K_J_mol_K": 36.5, "ωB97M-V_reaction_free_energy_at_1_bar_kJ_mol": {"100 °C": -39.2, "200 °C": -42.9, "300 °C": -46.6, "400 °C": -50.3}, "paths": [{"whole_spin": "triplet", "tries": 248, "path": "The lowest found, which DFT didn't confirm whole, so it has no rate. A lower one may exist.", "stages": [{"no_saddle_in_DFT": "On the potential the free reactants can fall together into an intermediate with both the old and the new bonds with no barrier. ωB97X-D3(BJ) single points at 15 places on that approach, from +1 to -12 kJ/mol over those molecules in their lowest spins, rise by 7 kJ/mol, so there may be a barrier of up to about that, but a search from their top found no saddle of this reaction."}, {"no_saddle_in_DFT": "The potential has one between an intermediate with both the old and the new bonds and the products' complex. DFT converged no saddle from it.", "electronic_energy_of_the_potentials_saddle_over_the_free_reactants_kJ_mol": {"ωB97M-V": -23.2, "PW6B95-D3(BJ)": -29.9, "PBE0-D3(BJ)": -37.6, "r²SCAN-D4": -59.4, "range": "36.2 kJ/mol, 96% of their mean size", "signs": "agree"}}], "lowest_complexes_found": [{"what": "the products' complex", "enthalpy_over_the_free_reactants_at_298_K_kJ_mol": {"ωB97M-V": -56.5, "PW6B95-D3(BJ)": -58.0, "PBE0-D3(BJ)": -66.5, "r²SCAN-D4": -88.2, "range": "31.7 kJ/mol, 47% of their mean size", "signs": "agree"}, "entropy_at_298_K_J_mol_K": -101.7, "parting": ["C–H 1.94 Å, order 0.14"], "forming": ["O–H 1.00 Å, order 0.89"], "charge_on_the_first_reactants_atoms_e": 0.21, "spin_on_them": 1.01}, {"what": "the reactants' complex", "enthalpy_over_the_free_reactants_at_298_K_kJ_mol": {"ωB97M-V": -33.6, "PW6B95-D3(BJ)": -40.7, "PBE0-D3(BJ)": -34.4, "r²SCAN-D4": -57.1, "range": "23.5 kJ/mol, 57% of their mean size", "signs": "agree"}, "entropy_at_298_K_J_mol_K": -114.6, "parting": ["C–H 1.10 Å, order 0.95"], "forming": ["O–H 4.56 Å, order 0.00"], "other_bonds_between_the_two": ["Ru–O 2.52 Å, order 0.44"], "charge_on_the_first_reactants_atoms_e": 0.23, "spin_on_them": 0.46}]}], "run_times": ["search over shapes, conformers and spins, with the learned potential OrbMol-v2, 3 runs (2 to 22 atoms): 9 to 219 s each on 4 vCPUs (AMD EPYC, Intel Xeon).", "ωB97X-D3(BJ) relaxations and vibrations, and single points in four functionals, in PySCF, 2 runs (21 to 22 atoms): 4,046 to 5,377 s each on 8 vCPUs (AMD EPYC).", "ωB97X-D3(BJ) relaxations and vibrations, and single points in four functionals, in PySCF, 2 runs (1 to 2 atoms): 5 to 7 s each on 4 vCPUs (AMD EPYC).", "search for a reaction's path, with the learned potential OrbMol-v2, 2 runs (23 atoms): 743 to 1,001 s each on 16 vCPUs (AMD EPYC).", "ωB97X-D3(BJ) single points along a path, and a saddle search from its top, in PySCF (23 atoms): 6,417 s on 16 vCPUs (AMD EPYC).", "ωB97X-D3(BJ) saddle search and vibrations, and single points in four functionals, in PySCF (23 atoms): 10,239 s on 16 vCPUs (AMD EPYC).", "ωB97X-D3(BJ) relaxation of a complex, its vibrations, and single points in four functionals, in PySCF, 3 runs (23 atoms): 3,162 to 6,220 s each on 16 vCPUs (AMD EPYC, Intel Xeon)."]}